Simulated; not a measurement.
{"formula": "La3Rh2In4", "space_group": "P-6", "property": "orbital make-up of the electronic states", "method": {"name": "r²SCAN, with Löwdin's projections of the states", "program": "our DFT code", "known_error": "In our tests on 61 crystals, our DFT code and VASP agreed within 0.05 eV on a centre and 1 point on a share nine times in ten, but another choice of orbitals often changes a share by 10 to 60% of itself, and typically moves a centre by 0.1 eV, or by 0.3 for an early metal's d and 0.7 for a metal's p."}, "notes": ["Our DFT code projects the states on free atoms' orbitals, made orthogonal by Löwdin's method, and our own script averages over energy, so counts and shares are approximate.", "A shell's centre is the mean energy of the middle 80% of its filled states, over all its element's atoms, and its marks are the means around their 10% and 90% points. Its count includes its share of the bonds, so a formally empty shell has one too.", "Energies are from the Fermi level, and states are counted down to −12 eV, or −17 for La 5d, In 5s and In 5p. A shell may have gaps between its marks, so its centre is a mean and needn't be a level. Weight in a distant band can pull a mark far out, and the centre too.", "Densities of states are of both spins, and are converged to about 5%, except beside narrow peaks and in dips. Those at the Fermi level are averaged over about 0.1 eV, so beside a steep edge they take in its tail.", "The rest of the states lies in shells that aren't named, such as most elements' outer s, or in no orbital, as between the atoms. Most metals' empty p shells aren't projected on, so their neighbours' counts and shares take in part of that weight.", "The d shell of La is wide enough to take in part of the neighbours' states, so its weight in the filled states and at the Fermi level can be too high.", "The f shell of La is empty in the free atom, so its count is mixed in from other states, and its weight in the filled states and at the Fermi level depends much on the projection.", "These states are calculated without spin–orbit coupling, which would split In 5p."], "values": {"filled_shells": {"La 5d": {"electrons_per_atom": 2.2, "centre_eV": -2.09, "lower_mark_eV": -5.5, "upper_mark_eV": -0.3}, "La 4f": {"electrons_per_atom": 0.2, "centre_eV": -1.51, "lower_mark_eV": -3.3, "upper_mark_eV": -0.2}, "Rh 4d": {"electrons_per_atom": 8.4, "centre_eV": -2.14, "lower_mark_eV": -3.1, "upper_mark_eV": -1.1}, "In 5s": {"electrons_per_atom": 1.1, "centre_eV": -5.56, "lower_mark_eV": -7.2, "upper_mark_eV": -2.5}, "In 5p": {"electrons_per_atom": 2.0, "centre_eV": -2.14, "lower_mark_eV": -5.7, "upper_mark_eV": -0.3}}, "states_at_the_fermi_level_per_eV_per_atom": 0.57, "mean_states_per_eV_per_atom_in_ranges_from_the_fermi_level": {"−1.5 to 0 eV": 0.67, "−0.3 to 0 eV": 0.7, "0 to 0.3 eV": 0.56, "0 to 1.5 eV": 0.57}, "shares_at_the_fermi_level_percent": {"In 5p": 38, "La 5d": 35, "Rh 4d": 15, "La 4f": 4, "In 5s": 2, "the rest": 5}, "states_at_the_fermi_level_per_eV_per_atom_of_its_element": {"La 5d": 0.6, "La 4f": 0.075, "Rh 4d": 0.39, "In 5s": 0.026, "In 5p": 0.49}}, "structure": {"cell": {"a": 7.937, "c": 4.111}, "sites": [["La", "3j", 0.0315, 0.4218, 0], ["Rh", "1a", 0, 0, 0], ["Rh", "1d", "1/3", "2/3", 0.5], ["In", "1f", "2/3", "1/3", 0.5], ["In", "3k", 0, 0.7586, 0.5]], "relaxed_in": "r²SCAN", "starting_structure": "a guess, made by putting other elements into a known structure and scaling its cell"}, "ground_state": {"method": "r²SCAN", "program": "our DFT code", "energy_above_hull_meV_per_atom": 10, "magnetic_order": "none"}, "notes_on_the_results": {"notes": ["Within 1.5 eV of the Fermi level the density of states, per eV and atom and averaged over about 0.1 eV, is highest (1.19) at the upper end of that range. Within 1.5 eV of the Fermi level it is lowest (0.30) at +0.80 eV."]}, "run_times": {"this_property": ["Our DFT code, r²SCAN single point with density of states (9 atoms, 225 k-points, 1,600-point k-mesh for the density of states): 35 s on 16 vCPUs (AMD EPYC)."]}}